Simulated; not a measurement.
{"subject": "Diffusion of O along the Σ5 (210)[001] symmetric tilt boundary of Rh (fcc)", "series": ["Solutes and the host's own atoms diffusing along the Σ5 (210)[001] symmetric tilt boundary of Rh (fcc), in which the moving element changes", "Diffusion of O along grain boundaries of Rh (fcc), in which the boundary changes", "Diffusion of O along the Σ5 (210)[001] symmetric tilt boundary of metals, in which the host changes"], "method": "Plane-wave PAW r²SCAN, at a cutoff of 540 eV, with no spin–orbit coupling, zero-point energy, tunnelling or entropy. The periodic cell has 150 sites and one defect, 8.5 Å from its images. Its size is fixed, as are the atoms at its second boundary, 13.1 Å away. The perfect crystal's cell has 108 sites, and meshes that are about as dense. A learned potential proposed the defect's forms and the hops between them, some of several atoms at once, within about 4.5 Å of the boundary. An optimiser of ours then relaxed on r²SCAN's forces the forms that might be lowest, and the forms and saddles of the lowest routes, aiming at 0.03 eV/Å, on 5 k-points and with a Gaussian smearing of 0.25 eV. Those runs had no spin. Hops in which atoms pass from site to site in a ring round the cell were left out. Each relaxed hop was traced from end to end, in steps that move no atom by more than about 1 Å, so a short one may have no points but its ends and its top. No frequencies were calculated. Each energy is a single point on 25 k-points, with a search for lower electronic states, extrapolated from a smearing of 0.15 eV. There the program solves a few k-points and interpolates to the rest, and the search's trials take a coarser mesh. The other methods are such single points on r²SCAN's deciding structures, on 25 k-points, scaled to their own volume of Rh: PBEsol (510 eV, lengths × 0.9943) and RPBE (510 eV, lengths × 1.0142). Lengths, charges and moments are r²SCAN's. A route is a chain of hops that carries O on without end, at least partly along the named direction, and its migration barrier is its highest point over that defect's lowest form. Each activation energy counts from the lowest state in its own cell, so where the boundary binds the mover it can have a higher one than the crystal and still carry more. An activation energy adds the cost of forming that defect from the lowest state of O in the same cell, with the host's atoms taken from or given to the perfect crystal. O was made to travel only as an interstitial.", "known_errors": "In random cases without a gap, a second search, twice as hard and on another potential, changed the easiest direction's value by 0.03 eV on average (2% of the mean value), and by over 0.1 eV in 4 of 32, and the other direction's by 0.02 eV on average (1% of the mean value), and by over 0.1 eV in 3 of 32. In tests, mostly of metals' grain boundaries, a new search in a cell of about twice the area changed the easiest direction's value by 0.15 eV on average (8% of the mean value), and by over 0.1 eV in 7 of 12, and the other direction's by 0.13 eV on average (6% of the mean value), and by over 0.1 eV in 3 of 11. One ordered boundary or interface at 0 K isn't a real one, which is more disordered and has many routes.", "lab_check": "This sort missed its lab check, of activation energies in metals. Differences between guests in one metal were off by 0.41 eV, or 148% of their measured size. Differences between metals' self-diffusion were off by 0.50 eV, or 54% of their measured size. Most guests' measurements are of the triple product, which includes segregation, and were compared with the route's top over the guest in the perfect crystal. The median of three of our higher-energy boundaries stood for a polycrystal. Each was taken in its easiest direction, though a real polycrystal needs the harder ones too.", "clean_boundary": {"method": "r²SCAN", "crystal": "fcc", "sigma": 5, "disorientation_deg": 36.87, "energy_J_m2": 1.457, "excess_volume_A": 0.38, "work_of_separation_J_m2": 4.15, "roomiest_hole_radius_A": 2.2, "roomiest_hole_radius_in_the_bulk_A": 1.9, "repeat_in_coincidence_cells": 1, "found_by": "A search of 1,798 trials on interatomic potentials, ranked by the learned PET-MAD, varied the grains' slide, the boundary's number of atoms and its repeat, at the crystal's composition. r²SCAN relaxed the lowest candidates, and this is the lowest of those that ended soundly, or the simplest that ties with it."}, "in_the_perfect_crystal": [{"defect": "O on a site", "searched": {"PET-MAD": {"starts": 5, "forms": 1}, "r²SCAN": {"forms": 1}}, "forms": [{"form": "A", "O": {"neighbours_A": {"Rh": [1.97, 1.97, 1.97]}, "next_atom_beyond_those_A": 2.9, "Voronoi_volume_A3": 12.9, "from_the_nearest_Rh_site_A": 1.05, "Bader_charge_e": -0.8}, "over_the_lowest_form_eV": {"r²SCAN": 0.0}}], "lowest_form_over_the_lowest_state_of_O_here_eV": {"r²SCAN": 0.28, "PBEsol": 0.25, "RPBE": 0.17}}, {"defect": "O as an interstitial", "searched": {"PET-MAD": {"starts": 23, "forms": 2, "paths": 8}, "r²SCAN": {"forms": 2, "paths": 1}}, "forms": [{"form": "A", "O": {"neighbours_A": {"Rh": [1.91, 1.91, 1.91, 1.91]}, "next_atom_beyond_those_A": 3.17, "Voronoi_volume_A3": 10.2, "Bader_charge_e": -0.87}, "over_the_lowest_form_eV": {"r²SCAN": 0.0}}, {"form": "B", "O": {"neighbours_A": {"Rh": [2.05, 2.05, 2.05, 2.05, 2.05, 2.05]}, "next_atom_beyond_those_A": 3.33, "Voronoi_volume_A3": 8.6, "Bader_charge_e": -0.92}, "over_the_lowest_form_eV": {"r²SCAN": 0.99}}], "lowest_form_over_the_lowest_state_of_O_here_eV": {"r²SCAN": 0.0, "PBEsol": 0.0, "RPBE": 0.0}, "main_hops": [{"hop": 1, "between_forms": ["A", "B"], "atoms_that_move_A": [["O", 1.64]], "O_at_the_top": {"neighbours_A": {"Rh": [1.88, 1.88, 1.88]}, "next_atom_beyond_those_A": 2.52, "Voronoi_volume_A3": 9.6, "Bader_charge_e": -0.89}, "top_over_its_two_ends_eV": {"r²SCAN": [1.53, 0.53]}, "top_over_the_lowest_form_eV": {"r²SCAN": 1.53}}], "lowest_route_in_any_direction": {"hops_in_a_repeat": 2, "repeat_A": 2.69, "highest_hop": 1, "migration_barrier_eV": {"r²SCAN": 1.53, "PBEsol": 1.48, "RPBE": 1.33}}}], "at_the_boundary": [{"defect": "O on a site", "searched": {"PET-MAD": {"starts": 27, "forms": 12}, "r²SCAN": {"forms": 2}}, "forms": [{"form": "A", "O": {"height_A": 1.0, "neighbours_A": {"Rh": [1.98, 2.01, 2.09, 2.13]}, "next_atom_beyond_those_A": 3.01, "Voronoi_volume_A3": 12.8, "from_the_nearest_Rh_site_A": 1.12, "Bader_charge_e": -0.87}, "over_the_lowest_form_eV": {"r²SCAN": 0.0}}], "lowest_form_over_the_lowest_state_of_O_here_eV": {"r²SCAN": 0.38, "PBEsol": 0.42, "RPBE": 0.28}}, {"defect": "O as an interstitial", "searched": {"PET-MAD": {"starts": 71, "forms": 26, "paths": 389}, "r²SCAN": {"forms": 4, "paths": 6, "further_tops_looked_at": 27}}, "forms": [{"form": "A", "O": {"height_A": 0.07, "neighbours_A": {"Rh": [1.99, 2.08, 2.11, 2.15, 2.22]}, "next_atom_beyond_those_A": 3.05, "Voronoi_volume_A3": 11.3, "Bader_charge_e": -0.91}, "over_the_lowest_form_eV": {"r²SCAN": 0.0}}, {"form": "B", "O": {"height_A": 1.27, "neighbours_A": {"Rh": [1.95, 1.96, 1.97, 1.98]}, "next_atom_beyond_those_A": 2.84, "Voronoi_volume_A3": 11.1, "Bader_charge_e": -0.89}, "over_the_lowest_form_eV": {"r²SCAN": 0.35}}], "lowest_form_over_the_lowest_state_of_O_here_eV": {"r²SCAN": 0.0, "PBEsol": 0.0, "RPBE": 0.0}, "main_hops": [{"hop": 1, "between_forms": ["A", "A"], "atoms_that_move_A": [["O", 1.64]], "O_at_the_top": {"height_A": 0.05, "neighbours_A": {"Rh": [1.99, 1.99, 2.05, 2.28]}, "next_atom_beyond_those_A": 2.69, "Voronoi_volume_A3": 11.1, "Bader_charge_e": -0.89}, "top_over_its_two_ends_eV": {"r²SCAN": [0.48, 0.48]}, "top_over_the_lowest_form_eV": {"r²SCAN": 0.48}}, {"hop": 2, "between_forms": ["A", "A"], "atoms_that_move_A": [["O", 2.16]], "O_at_the_top": {"height_A": 0.0, "neighbours_A": {"Rh": [1.88, 1.93, 1.94]}, "next_atom_beyond_those_A": 2.74, "Voronoi_volume_A3": 12.4, "Bader_charge_e": -0.88}, "top_over_its_two_ends_eV": {"r²SCAN": [0.86, 0.86]}, "top_over_the_lowest_form_eV": {"r²SCAN": 0.86}}, {"hop": 3, "between_forms": ["B", "A"], "atoms_that_move_A": [["O", 2.79]], "O_at_the_top": {"height_A": 1.01, "neighbours_A": {"Rh": [1.91, 1.96, 1.97]}, "next_atom_beyond_those_A": 2.47, "Voronoi_volume_A3": 11.2, "Bader_charge_e": -0.89}, "top_over_its_two_ends_eV": {"r²SCAN": [0.68, 1.04]}, "top_over_the_lowest_form_eV": {"r²SCAN": 1.04}}, {"hop": 4, "between_forms": ["B", "A"], "atoms_that_move_A": [["O", 2.11]], "O_at_the_top": {"height_A": 0.72, "neighbours_A": {"Rh": [1.92, 1.97, 1.98, 2.31, 2.41]}, "next_atom_beyond_those_A": 2.92, "Voronoi_volume_A3": 11.4, "Bader_charge_e": -0.9}, "top_over_its_two_ends_eV": {"r²SCAN": [0.7, 1.06]}, "top_over_the_lowest_form_eV": {"r²SCAN": 1.06}}], "lowest_route_along_[001]": {"hops_in_a_repeat": 2, "repeat_A": {"[001]": 3.8, "[1-20]": 0.0}, "highest_hop": 2, "migration_barrier_eV": {"r²SCAN": 0.86, "PBEsol": 0.89, "RPBE": 0.66}}, "lowest_route_along_[1-20]": {"hops_in_a_repeat": 3, "repeat_A": {"[001]": 1.9, "[1-20]": 4.25}, "highest_hop": 4, "migration_barrier_eV": {"r²SCAN": 1.06, "PBEsol": 1.14, "RPBE": 0.93}}}], "result": {"in the perfect crystal": {"carried_in_r²SCAN_by": "O as an interstitial", "activation_energy_eV": {"r²SCAN": 1.53, "PBEsol": 1.48, "RPBE": 1.33}}, "along [001]": {"carried_in_r²SCAN_by": "O as an interstitial", "activation_energy_eV": {"r²SCAN": 0.86, "PBEsol": 0.89, "RPBE": 0.66}}, "along [1-20]": {"carried_in_r²SCAN_by": "O as an interstitial", "activation_energy_eV": {"r²SCAN": 1.06, "PBEsol": 1.14, "RPBE": 0.93}}, "segregation_energy_eV_negative_if_bound": {"r²SCAN": -1.49, "PBEsol": -1.65, "RPBE": -1.37}, "easiest_top_over_the_lowest_state_in_the_perfect_crystal_eV": {"r²SCAN": -0.63, "PBEsol": -0.76, "RPBE": -0.7}, "easiest_direction_less_the_perfect_crystal_eV": {"r²SCAN": -0.67, "PBEsol": -0.59, "RPBE": -0.67}, "agreement": "The methods agree on the sign. In r²SCAN, PBEsol and RPBE the activation energy is lower along the boundary. They span 0.08 eV, or 12% of the largest.", "with_the_segregation_energy_counted": {"about": "That difference plus the segregation energy is the change in the activation energy of the flux of O, while it's dilute and in equilibrium with the perfect crystal. A strongly bound one soon fills its sites, and then gains less.", "easiest_direction_less_the_perfect_crystal_eV": {"r²SCAN": -2.16, "PBEsol": -2.24, "RPBE": -2.04}, "agreement": "The methods agree on the sign. In r²SCAN, PBEsol and RPBE that flux has a lower activation energy along the boundary. They span 0.20 eV, or 9% of the largest."}, "log10_rates": {"about": "The common logarithm of (kT/h) exp(−E/kT), per second, with that activation energy as E. The prefactor is assumed, and entropies and correlation are left out, so it may be off by a few powers of ten.", "at_100_C": {"easiest direction": {"r²SCAN": 1.3, "PBEsol": 0.9, "RPBE": 4.0, "spread": 3.1}, "perfect crystal": {"r²SCAN": -7.8, "PBEsol": -7.1, "RPBE": -5.1, "spread": 2.7}}, "at_400_C": {"easiest direction": {"r²SCAN": 6.7, "PBEsol": 6.5, "RPBE": 8.2, "spread": 1.7}, "perfect crystal": {"r²SCAN": 1.7, "PBEsol": 2.1, "RPBE": 3.2, "spread": 1.5}}}}, "structures": {"of": "O as an interstitial, at the boundary, relaxed in r²SCAN", "cell_A": [[9.5016, -4.2492, 0.0], [0.0, 8.4984, 0.0], [0.0, 0.0, 26.248]], "boundary_at_z_A": 13.12, "symbols": "Rh Rh Rh Rh Rh Rh Rh Rh Rh Rh Rh Rh Rh Rh Rh Rh Rh Rh Rh Rh Rh Rh Rh Rh Rh Rh Rh Rh Rh Rh Rh Rh Rh Rh Rh Rh Rh Rh Rh Rh Rh Rh Rh Rh Rh Rh Rh Rh Rh Rh Rh Rh Rh Rh Rh Rh Rh Rh Rh Rh Rh Rh Rh Rh Rh Rh Rh Rh Rh Rh Rh Rh Rh Rh Rh Rh Rh Rh Rh Rh Rh Rh Rh Rh Rh Rh Rh Rh Rh Rh Rh Rh Rh Rh Rh Rh Rh Rh Rh Rh Rh Rh Rh Rh Rh Rh Rh Rh Rh Rh Rh Rh Rh Rh Rh Rh Rh Rh Rh Rh Rh Rh Rh Rh Rh Rh Rh Rh Rh Rh Rh Rh Rh Rh Rh Rh Rh Rh Rh Rh Rh Rh Rh Rh Rh Rh Rh Rh Rh Rh O", "lowest_form_A": [[0.95, 2.61, 1.15], [2.85, 0.88, 1.79], [2.85, 0.83, 24.38], [0.95, 2.54, 25.02], [0.95, 0.02, 26.21], [4.75, 2.61, 1.15], [6.65, 0.88, 1.79], [6.65, 0.83, 24.38], [4.75, 2.54, 25.02], [4.75, 0.02, 26.21], [2.85, 6.86, 1.15], [4.75, 5.13, 1.79], [4.75, 5.08, 24.38], [2.85, 6.79, 25.02], [2.85, 4.27, 26.21], [8.55, 2.61, 1.15], [10.45, 0.88, 1.79], [10.45, 0.83, 24.38], [8.55, 2.54, 25.02], [8.55, 0.02, 26.21], [6.65, 6.86, 1.15], [8.55, 5.13, 1.79], [8.55, 5.08, 24.38], [6.65, 6.79, 25.02], [6.65, 4.27, 26.21], [-0.95, 3.43, 2.69], [0.95, 1.71, 3.57], [2.85, 0.02, 4.37], [-0.95, 2.57, 5.24], [0.95, 0.88, 6.12], [0.95, 3.44, 6.9], [2.85, 1.74, 7.78], [0.96, 0.03, 8.64], [0.95, 2.59, 9.45], [2.84, 0.89, 10.32], [-0.94, 3.42, 11.22], [0.94, 1.71, 11.9], [0.94, 4.23, 13.09], [0.94, 1.66, 14.27], [-0.94, 3.38, 14.94], [2.84, 0.84, 15.84], [0.95, 2.54, 16.72], [-0.95, 4.23, 17.51], [2.85, 1.68, 18.38], [0.95, 3.38, 19.26], [0.95, 0.82, 20.05], [-0.95, 2.51, 20.92], [0.95, 4.22, 21.79], [0.95, 1.65, 22.59], [-0.95, 3.38, 23.48], [2.85, 3.43, 2.69], [4.75, 1.71, 3.57], [6.65, 0.02, 4.37], [2.85, 2.57, 5.24], [4.75, 0.88, 6.11], [4.75, 3.43, 6.9], [6.65, 1.74, 7.78], [4.75, 0.03, 8.66], [4.75, 2.59, 9.44], [6.66, 0.88, 10.34], [2.84, 3.42, 11.24], [4.73, 1.73, 11.9], [4.73, 4.19, 13.1], [4.73, 1.67, 14.28], [2.84, 3.38, 14.92], [6.66, 0.84, 15.82], [4.75, 2.54, 16.72], [2.85, 4.23, 17.52], [6.65, 1.68, 18.39], [4.75, 3.38, 19.27], [4.75, 0.82, 20.05], [2.85, 2.51, 20.93], [4.75, 4.22, 21.8], [4.75, 1.65, 22.59], [2.85, 3.38, 23.48], [0.95, 7.68, 2.69], [2.85, 5.96, 3.57], [4.75, 4.27, 4.37], [0.95, 6.82, 5.24], [2.85, 5.12, 6.12], [2.86, 7.68, 6.9], [4.75, 5.98, 7.79], [2.85, 4.28, 8.65], [2.85, 6.85, 9.45], [4.74, 5.1, 10.34], [0.96, 7.69, 11.23], [2.82, 5.94, 11.9], [2.78, 8.52, 13.09], [2.83, 5.88, 14.27], [0.97, 7.64, 14.93], [4.74, 5.06, 15.83], [2.85, 6.79, 16.71], [0.96, 8.48, 17.52], [4.75, 5.93, 18.38], [2.86, 7.63, 19.26], [2.85, 5.07, 20.05], [0.95, 6.76, 20.93], [2.85, 8.46, 21.79], [2.85, 5.9, 22.59], [0.95, 7.63, 23.48], [6.65, 3.43, 2.69], [8.55, 1.71, 3.57], [10.45, 0.02, 4.37], [6.65, 2.57, 5.24], [8.55, 0.87, 6.12], [8.55, 3.43, 6.9], [10.45, 1.74, 7.78], [8.55, 0.03, 8.65], [8.56, 2.6, 9.44], [10.45, 0.87, 10.32], [6.65, 3.4, 11.23], [8.6, 1.74, 11.87], [8.56, 4.25, 13.09], [8.61, 1.69, 14.3], [6.66, 3.35, 14.94], [10.45, 0.82, 15.84], [8.56, 2.55, 16.73], [6.65, 4.23, 17.52], [10.46, 1.68, 18.38], [8.55, 3.38, 19.26], [8.55, 0.82, 20.05], [6.65, 2.52, 20.93], [8.55, 4.22, 21.8], [8.55, 1.65, 22.59], [6.65, 3.38, 23.48], [4.75, 7.68, 2.69], [6.65, 5.96, 3.57], [8.55, 4.27, 4.37], [4.75, 6.82, 5.24], [6.65, 5.12, 6.12], [6.65, 7.68, 6.91], [8.55, 5.98, 7.79], [6.65, 4.28, 8.65], [6.65, 6.84, 9.45], [8.55, 5.12, 10.33], [4.67, 7.68, 11.22], [6.7, 5.88, 11.88], [6.82, 8.83, 13.08], [6.7, 5.82, 14.31], [4.68, 7.62, 14.93], [8.55, 5.07, 15.84], [6.65, 6.8, 16.71], [4.75, 8.47, 17.5], [8.55, 5.93, 18.38], [6.65, 7.63, 19.26], [6.65, 5.07, 20.05], [4.75, 6.76, 20.93], [6.65, 8.46, 21.8], [6.65, 5.9, 22.59], [4.75, 7.63, 23.48], [5.57, -1.22, 13.06]], "top_of_the_easiest_route_A": [[0.95, 2.61, 1.15], [2.85, 0.88, 1.79], [2.85, 0.83, 24.38], [0.95, 2.54, 25.02], [0.95, 0.02, 26.21], [4.75, 2.61, 1.15], [6.65, 0.88, 1.79], [6.65, 0.83, 24.38], [4.75, 2.54, 25.02], [4.75, 0.02, 26.21], [2.85, 6.86, 1.15], [4.75, 5.13, 1.79], [4.75, 5.08, 24.38], [2.85, 6.79, 25.02], [2.85, 4.27, 26.21], [8.55, 2.61, 1.15], [10.45, 0.88, 1.79], [10.45, 0.83, 24.38], [8.55, 2.54, 25.02], [8.55, 0.02, 26.21], [6.65, 6.86, 1.15], [8.55, 5.13, 1.79], [8.55, 5.08, 24.38], [6.65, 6.79, 25.02], [6.65, 4.27, 26.21], [-0.95, 3.43, 2.69], [0.95, 1.71, 3.57], [2.85, 0.02, 4.37], [-0.95, 2.57, 5.23], [0.95, 0.88, 6.11], [0.95, 3.44, 6.89], [2.84, 1.74, 7.77], [0.95, 0.03, 8.63], [0.95, 2.59, 9.44], [2.84, 0.88, 10.3], [-0.89, 3.43, 11.16], [0.95, 1.7, 11.9], [0.95, 4.22, 13.09], [0.95, 1.64, 14.28], [-0.89, 3.37, 15.0], [2.84, 0.83, 15.86], [0.95, 2.54, 16.73], [-0.96, 4.23, 17.53], [2.84, 1.68, 18.39], [0.95, 3.38, 19.27], [0.95, 0.81, 20.06], [-0.95, 2.51, 20.93], [0.95, 4.22, 21.8], [0.95, 1.65, 22.59], [-0.95, 3.38, 23.48], [2.85, 3.43, 2.68], [4.75, 1.71, 3.57], [6.65, 0.02, 4.36], [2.85, 2.57, 5.23], [4.75, 0.88, 6.1], [4.76, 3.43, 6.89], [6.65, 1.74, 7.77], [4.76, 0.04, 8.63], [4.75, 2.6, 9.43], [6.65, 0.87, 10.32], [2.82, 3.44, 11.23], [4.66, 1.74, 11.87], [4.71, 4.22, 13.09], [4.66, 1.68, 14.3], [2.83, 3.39, 14.94], [6.65, 0.82, 15.84], [4.75, 2.54, 16.74], [2.85, 4.22, 17.53], [6.65, 1.68, 18.4], [4.75, 3.38, 19.27], [4.75, 0.82, 20.06], [2.85, 2.51, 20.93], [4.75, 4.22, 21.8], [4.75, 1.65, 22.6], [2.85, 3.38, 23.48], [0.95, 7.68, 2.68], [2.85, 5.96, 3.57], [4.75, 4.27, 4.37], [0.95, 6.82, 5.23], [2.85, 5.12, 6.11], [2.85, 7.69, 6.89], [4.75, 5.98, 7.78], [2.85, 4.28, 8.63], [2.85, 6.84, 9.44], [4.74, 5.1, 10.32], [0.98, 7.69, 11.23], [2.85, 5.95, 11.9], [2.85, 8.48, 13.09], [2.85, 5.89, 14.28], [0.97, 7.64, 14.94], [4.74, 5.05, 15.85], [2.85, 6.79, 16.73], [0.95, 8.47, 17.53], [4.75, 5.92, 18.39], [2.85, 7.63, 19.27], [2.85, 5.06, 20.06], [0.95, 6.76, 20.93], [2.85, 8.46, 21.8], [2.85, 5.9, 22.59], [0.95, 7.63, 23.48], [6.65, 3.43, 2.68], [8.55, 1.71, 3.57], [10.45, 0.02, 4.37], [6.65, 2.57, 5.23], [8.55, 0.88, 6.1], [8.55, 3.43, 6.89], [10.46, 1.74, 7.77], [8.55, 0.04, 8.63], [8.55, 2.6, 9.43], [10.46, 0.88, 10.3], [6.65, 3.37, 11.26], [8.64, 1.74, 11.87], [8.6, 4.22, 13.09], [8.64, 1.68, 14.3], [6.65, 3.32, 14.9], [10.46, 0.83, 15.86], [8.55, 2.54, 16.74], [6.65, 4.22, 17.51], [10.46, 1.68, 18.39], [8.55, 3.37, 19.27], [8.55, 0.82, 20.06], [6.65, 2.51, 20.94], [8.55, 4.21, 21.8], [8.55, 1.65, 22.6], [6.65, 3.38, 23.48], [4.75, 7.68, 2.69], [6.65, 5.96, 3.57], [8.55, 4.27, 4.36], [4.75, 6.82, 5.23], [6.65, 5.12, 6.11], [6.65, 7.68, 6.89], [8.55, 5.98, 7.78], [6.65, 4.28, 8.65], [6.65, 6.85, 9.44], [8.56, 5.1, 10.32], [4.69, 7.68, 11.16], [6.65, 5.85, 11.83], [6.65, 9.17, 13.05], [6.65, 5.79, 14.35], [4.69, 7.62, 15.0], [8.56, 5.04, 15.85], [6.65, 6.8, 16.73], [4.76, 8.48, 17.53], [8.55, 5.92, 18.39], [6.65, 7.63, 19.27], [6.65, 5.06, 20.05], [4.75, 6.76, 20.93], [6.65, 8.46, 21.8], [6.65, 5.9, 22.59], [4.75, 7.63, 23.48], [6.65, -1.21, 13.12]]}, "run_times": ["search for forms and paths on the learned potential PET-MAD, 20 runs (108 to 151 atoms): 2 to 2,092 s each on 8 vCPUs (AMD EPYC, Intel Xeon).", "search for forms and paths on the learned potential PET-MAD (151 atoms): 3,724 s on 16 vCPUs (AMD EPYC).", "r²SCAN relaxations of forms, paths and saddles in the DFT code, 24 runs (150 to 151 atoms): 113 to 3,515 s each on 16 vCPUs (AMD EPYC, AMD EPYC 9755, Intel Xeon, Intel Xeon 6975P-C).", "r²SCAN single point, with a search for lower electronic states, in the DFT code, 6 runs (108 to 150 atoms): 495 to 2,064 s each on 16 vCPUs (AMD EPYC, Intel Xeon, Intel Xeon 6975P-C).", "PBEsol stresses of the perfect crystal, for its lattice, in the DFT code (1 atoms): 6 s on 16 vCPUs (AMD EPYC).", "PBEsol single point, with a search for lower electronic states, in the DFT code, 5 runs (108 to 150 atoms): 155 to 982 s each on 16 vCPUs (AMD EPYC, AMD EPYC 9R45, Intel Xeon, Intel Xeon 6975P-C).", "RPBE stresses of the perfect crystal, for its lattice, in the DFT code (1 atoms): 5 s on 16 vCPUs (AMD EPYC).", "RPBE single point, with a search for lower electronic states, in the DFT code, 5 runs (108 to 150 atoms): 250 to 2,231 s each on 16 vCPUs (AMD EPYC, AMD EPYC 9755, Intel Xeon, Intel Xeon 6975P-C, Intel Xeon Platinum 8488C).", "r²SCAN single point, with a search for lower electronic states, in the DFT code, 6 runs (151 atoms): 71 to 107 s each on one H100.", "PBEsol single point, with a search for lower electronic states, in the DFT code, 5 runs (108 to 151 atoms): 22 to 46 s each on one H100.", "RPBE single point, with a search for lower electronic states, in the DFT code, 5 runs (108 to 151 atoms): 24 to 55 s each on one H100.", "r²SCAN relaxations of forms, paths and saddles in the DFT code, 4 runs (108 to 109 atoms): 280 to 502 s each on 8 vCPUs (AMD EPYC, AMD EPYC 9755, Intel Xeon).", "r²SCAN single point, with a search for lower electronic states, in the DFT code (108 atoms): 37 s on one H200."]}